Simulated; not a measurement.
{"reaction": "IrF3I3 + HI → IrF2I4 + HF", "what": "Protolysis in the gas: the I of HI takes the place of F on Ir, and that leaves with its H.", "about": "One reaction of two uncharged molecules in the gas. The first is a precursor for atomic layer or chemical vapour deposition, a fragment of one or the product of its earlier exchanges, and the other a co-reactant, etchant, by-product or radical that it may meet. Such reactions run where doses overlap, and are only analogues of those on a surface. The reaction was listed by rule, so the same pair may react faster in another way, and its molecules may never have been made. Each is taken as a monomer, though some, such as BH3 and many of Al's, dimerise. Formulas show which atoms are joined, and no multiple bonds.", "method": {"program": "PySCF 2.15.1, in Gaussian basis sets with density fitting. Elements beyond Kr have scalar-relativistic core potentials, and lighter ones no relativity.", "search": "The learned potential OrbMol-v2 searched each molecule's shapes, conformers and spins. It sought the path from random guesses with the bonds half made, and by drawing the free molecules together, and followed each saddle down on both sides. Isomers of one complex are taken to interconvert freely.", "structures": "The lowest few forms of each molecule and the lowest path's saddles were relaxed in ωB97X-D3(BJ), in def2-TZVP with def2-SVP on C and H. So were that path's intermediates, and the reactants' complex and the deepest one where the potential binds them by over 34 kJ/mol, in one whole spin. That functional also gave the harmonic vibrations (by finite differences), the dipoles, the Mayer bond orders and the Hirshfeld charges, whose free atoms are spherical, spin-restricted Hartree–Fock ones."}, "no_result": "No minimum was found in which IrF3I3 stays as it's written. In ωB97X-D3(BJ) the lowest of its 9 starts relaxed to a form in which a new I–I bond has formed and a ligand has left the Ir. No minimum was found in which IrF2I4 stays as it's written. In ωB97X-D3(BJ) the lowest of its 9 starts relaxed to a form in which a new I–I bond has formed. So no path was sought.", "run_times": ["search over shapes, conformers and spins, with the learned potential OrbMol-v2, 4 runs (2 to 7 atoms): 7 to 43 s each on 4 vCPUs (AMD EPYC, Intel Xeon).", "ωB97X-D3(BJ) relaxations and vibrations, and single points in four functionals, in PySCF, 2 runs (7 atoms): 14,844 to 15,274 s each on 16 vCPUs (AMD EPYC, Intel Xeon).", "ωB97X-D3(BJ) relaxations and vibrations, and single points in four functionals, in PySCF, 2 runs (2 atoms): 10 to 11 s each on 4 vCPUs (AMD EPYC)."]}